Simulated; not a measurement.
{"material": "ScCu2In", "structure_type": "space group Fm-3m", "space_group": "Fm-3m (225)", "method": "Plane-wave PAW DFT, on a perfect, fully ordered crystal. r²SCAN, PBEsol and RPBE each relaxed it at 0 K within its space group, and searched its primitive cell for a lower electronic or magnetic state. Each keeps its own lattice. The main method is r²SCAN, whose lattice and moments any further method takes, with no such search. Spin–orbit coupling is left out unless it's named. The values are thermal means at 295 K over the interpolated bands' Fermi surface, of both spins. ρλ is the resistivity times the mean free path if every state has the same path, and at equal specularity and reflection a lower one usually means that walls and grain boundaries cost less. Its mean is that of the mean conductivity. The ballistic conductance is per area of the named plane. Sheets are counted in the double-zone scheme where the space group sticks bands together. These values have no lab check of their own.", "conventional_cell_by_method": {"r²SCAN": {"a_A": 6.3628}, "PBEsol": {"a_A": 6.3172}, "RPBE": {"a_A": 6.5006}}, "primitive_cell_in_r²SCAN": {"vectors_A": [[0.0, 3.1814, 3.1814], [3.1814, 0.0, 3.1814], [3.1814, 3.1814, 0.0]], "fractional_sites": [["Sc", 0.0, 0.0, 0.0], ["Cu", 0.25, 0.25, 0.25], ["Cu", 0.75, 0.75, 0.75], ["In", 0.5, 0.5, 0.5]]}, "by_method": {"r²SCAN": {"rho_lambda_1e-16_ohm_m2": 13.5, "ballistic_conductance_1e15_S_m2": {"(001)": 0.532, "(110)": 0.543, "(111)": 0.58, "mean over all planes": 0.554}, "area_of_both_spins_per_A2": 22.6, "mean_speed_1e5_m_s": 6.83, "states_per_eV_and_atom": 0.375}, "PBEsol": {"rho_lambda_1e-16_ohm_m2": 13.2, "ballistic_conductance_1e15_S_m2": {"(001)": 0.546, "(110)": 0.557, "(111)": 0.594, "mean over all planes": 0.568}, "area_of_both_spins_per_A2": 23.1, "mean_speed_1e5_m_s": 6.51, "states_per_eV_and_atom": 0.392}, "RPBE": {"rho_lambda_1e-16_ohm_m2": 13.7, "ballistic_conductance_1e15_S_m2": {"(001)": 0.527, "(110)": 0.534, "(111)": 0.572, "mean over all planes": 0.546}, "area_of_both_spins_per_A2": 22.3, "mean_speed_1e5_m_s": 6.37, "states_per_eV_and_atom": 0.425}, "r²SCAN with spin–orbit coupling": {"rho_lambda_1e-16_ohm_m2": 13.6, "ballistic_conductance_1e15_S_m2": {"(001)": 0.53, "(110)": 0.541, "(111)": 0.578, "mean over all planes": 0.552}, "area_of_both_spins_per_A2": 22.5, "mean_speed_1e5_m_s": 6.81, "states_per_eV_and_atom": 0.375}, "LAK": {"rho_lambda_1e-16_ohm_m2": 14.0, "ballistic_conductance_1e15_S_m2": {"(001)": 0.513, "(110)": 0.527, "(111)": 0.562, "mean over all planes": 0.537}, "area_of_both_spins_per_A2": 21.9, "mean_speed_1e5_m_s": 6.77, "states_per_eV_and_atom": 0.363}, "TASK": {"rho_lambda_1e-16_ohm_m2": 13.6, "ballistic_conductance_1e15_S_m2": {"(001)": 0.532, "(110)": 0.542, "(111)": 0.578, "mean over all planes": 0.552}, "area_of_both_spins_per_A2": 22.5, "mean_speed_1e5_m_s": 7.29, "states_per_eV_and_atom": 0.351}, "HSE06": {"rho_lambda_1e-16_ohm_m2": 14.9, "ballistic_conductance_1e15_S_m2": {"(001)": 0.482, "(110)": 0.495, "(111)": 0.528, "mean over all planes": 0.504}, "area_of_both_spins_per_A2": 20.5, "mean_speed_1e5_m_s": 7.85, "states_per_eV_and_atom": 0.301}}, "mean_rho_lambda": {"range_across_methods_as_percent_of_their_mean": 12.0, "over_copper's_in_the_same_functional": {"r²SCAN": 2.06, "PBEsol": 2.03, "RPBE": 1.98, "r²SCAN with spin–orbit coupling": 2.06, "LAK": 2.12, "TASK": 2.07, "HSE06": 2.26}}, "sheets_in_r²SCAN_at_0_K_with_at_least_1_percent_of_the_area": [{"copies": 1, "form": "closed, around holes", "percent_of_the_area": 58.0, "mean_speed_1e5_m_s": 5.49}, {"copies": 3, "form": "closed, around electrons", "percent_of_the_area": 42.0, "mean_speed_1e5_m_s": 8.39}], "percent_of_the_projected_states_within_0.1_eV_of_the_Fermi_level_in_r²SCAN": {"Sc s": 1, "Sc d": 53, "Cu s": 5, "Cu p": 7, "Cu d": 13, "In s": 1, "In p": 19}, "run_times": ["r²SCAN relaxation of the crystal, with a search for lower electronic states, in the DFT code (4 atoms): 34 s on 32 vCPUs (Intel Xeon).", "PBEsol relaxation of the crystal, with a search for lower electronic states, in the DFT code (4 atoms): 30 s on 32 vCPUs (Intel Xeon).", "RPBE relaxation of the crystal, with a search for lower electronic states, in the DFT code (4 atoms): 31 s on 32 vCPUs (Intel Xeon).", "r²SCAN Fermi surface, in the DFT code (4 atoms): 14 s on 16 vCPUs (Intel Xeon 6975P-C).", "PBEsol Fermi surface, in the DFT code (4 atoms): 8 s on 16 vCPUs (Intel Xeon 6975P-C).", "RPBE Fermi surface, in the DFT code (4 atoms): 7 s on 16 vCPUs (Intel Xeon 6975P-C).", "r²SCAN with spin–orbit coupling Fermi surface, in the DFT code (4 atoms): 19 s on 16 vCPUs (Intel Xeon 6975P-C).", "LAK Fermi surface, in the DFT code (4 atoms): 26 s on 16 vCPUs (Intel Xeon).", "TASK Fermi surface, in the DFT code (4 atoms): 16 s on 16 vCPUs (AMD EPYC).", "HSE06 Fermi surface, in the DFT code (4 atoms): 12 s on 16 vCPUs (AMD EPYC)."]}